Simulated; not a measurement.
{"reaction": "Ru(EtCp)(dmpd) + AlCl3 → Ru(EtCp)Cl + Al(dmpd)Cl2", "what": "Exchange of ligands in the gas: dmpd on Ru changes places with Cl on the Al of AlCl3.", "abbreviations": {"dmpd": "2,4-dimethylpentadienyl, C7H11", "EtCp": "ethylcyclopentadienyl, C7H9"}, "about": "One reaction of two uncharged molecules in the gas. The first is a precursor for atomic layer or chemical vapour deposition, a fragment of one or the product of its earlier exchanges, and the other a co-reactant, etchant, by-product or radical that it may meet. Such reactions run where doses overlap, and are only analogues of those on a surface. The reaction was listed by rule, so the same pair may react faster in another way, and its molecules may never have been made. Each is taken as a monomer, though some, such as BH3 and many of Al's, dimerise. Formulas show which atoms are joined, and no multiple bonds.", "method": {"program": "PySCF 2.15.1, in Gaussian basis sets with density fitting. Elements beyond Kr have scalar-relativistic core potentials, and lighter ones no relativity.", "search": "The learned potential OrbMol-v2 searched each molecule's shapes, conformers and spins. It sought the path from random guesses with the bonds half made, and by drawing the free molecules together, and followed each saddle down on both sides. Isomers of one complex are taken to interconvert freely.", "structures": "The lowest few forms of each molecule and the lowest path's saddles were relaxed in ωB97X-D3(BJ), in def2-TZVP with def2-SVP on C and H. So were that path's intermediates, and the reactants' complex and the deepest one where the potential binds them by over 34 kJ/mol, in one whole spin. That functional also gave the harmonic vibrations (by finite differences), the dipoles, the Mayer bond orders and the Hirshfeld charges, whose free atoms are spherical, spin-restricted Hartree–Fock ones.", "energies": "Single points on those structures in def2-TZVPD, with no counterpoise correction. ωB97M-V is the main method, and each molecule has the spin that is lowest in it. Open shells are unrestricted, and so is a singlet saddle, pair's complex or molecule with a partly filled d shell, where ωB97X-D3(BJ) finds that lower. Those states were tested for stability only in that functional, from which the others start. The d⁰ molecules of Cr, Ru and Os were tested too, unless a doubt says otherwise, but are taken as open shells only where all four functionals prefer that by 8 kJ/mol or more, since exact exchange favours it. Other singlet molecules are restricted and untested. r²SCAN has no exact exchange, and usually puts barriers too low. Spin–orbit coupling is left out, but for the levels of free O, OH and halogen atoms, which are from separate first-order PBE0 runs in our DFT code.", "thermal_terms": "Ideal gases at 1 bar, of rigid rotors with unscaled harmonic vibrations, each in one conformer. The entropy of modes under about 100 cm⁻¹ is damped by Grimme's formula. All the methods share these terms.", "rates": "Transition-state theory from the free reactants over each saddle, with Eckart's tunnelling. That is in series with their meeting, as hard spheres 5 Å across, and with the products' parting, by detailed balance with such a meeting (or for a single product, with its falling apart at kT/h). They're forward rates, in the limit of high pressure, with any complex in a steady state. An error of 10 kJ/mol changes one eightfold at 300 °C. The shared entropies' error can be tenfold too, and isn't in the spread."}, "known_errors": ["Against measurements on small molecules, ωB97M-V missed three of our five marks. Its reaction enthalpies are off by 7 kJ/mol on average (8%) in 27 cases with no transition metal, which passed, and by 20 (24%) in 14 with one, which missed. Its 16 rates of abstraction are off threefold on average, which passed. Its 12 other rates are off twentyfold, and their changes between like cases by 106%, which missed. The worst are its only two of transition metals: Ti(NMe2)4 with NH3 is ten million times too slow, for no known reason, and Fe(CO)4 with H2, which changes spin, 20,000 times too fast. Its 20 activation energies are off by 7 kJ/mol (42%), which missed. In that order CCSD(T), which lacks that Ti case, is off by 6%, 16%, elevenfold, eightfold and 21%. Four more cases have no calculated rate. Nearly all the rates are of silanes and germanes, and none is of Mo, W, Ru, Rh or Ir, nor of an exchange between centres, a silylation, an addition to an oxo or a transfer of O.", "In 47 random cases with a rate, most of them small, a separate search from other random starts gave one over ten times higher in 1 (2%), by 300,000 times, and over ten times lower in 2.", "DFT refines only the potential's lowest saddle for a stage, unless that fails. "], "molecules": {"Ru(EtCp)(dmpd)": {"spin": "singlet", "reacting_bonds": ["Ru–C 2.13 Å, order 0.51; summed over that group's 5 donor atoms, 2.96"], "charges_e": ["Ru +0.34"], "dipole_D": 1.03, "symmetry_number": 1}, "AlCl3": {"spin": "singlet", "reacting_bonds": ["Al–Cl 2.07 Å, order 1.27"], "charges_e": ["Al +0.54"], "dipole_D": 0.0, "symmetry_number": 6}, "Ru(EtCp)Cl": {"spin": "singlet", "reacting_bonds": ["Ru–Cl 2.26 Å, order 0.87"], "charges_e": ["Ru +0.32"], "dipole_D": 4.42, "symmetry_number": 1}, "Al(dmpd)Cl2": {"spin": "singlet", "reacting_bonds": ["Al–C 1.99 Å, order 0.89; summed over that group's 5 donor atoms, 1.73"], "charges_e": ["Al +0.40"], "dipole_D": 5.5, "symmetry_number": 1}}, "reaction_enthalpy_at_298_K_kJ_mol": {"ωB97M-V": 169.8, "PW6B95-D3(BJ)": 159.2, "PBE0-D3(BJ)": 161.4, "r²SCAN-D4": 161.4, "range": "10.6 kJ/mol, 7% of their mean size", "signs": "agree"}, "of_which_zero_point_kJ_mol": -5.6, "reaction_entropy_at_298_K_J_mol_K": 52.7, "ωB97M-V_reaction_free_energy_at_1_bar_kJ_mol": {"100 °C": 151.1, "200 °C": 147.3, "300 °C": 143.7, "400 °C": 140.3}, "paths": [{"whole_spin": "singlet", "tries": 104, "path": "The lowest found. A lower one may exist.", "stages": [{"imaginary_mode_cm-1": "128i", "enthalpy_over_the_free_reactants_at_298_K_kJ_mol": {"ωB97M-V": -36.7, "PW6B95-D3(BJ)": -44.0, "PBE0-D3(BJ)": -38.7, "r²SCAN-D4": -38.6, "range": "7.3 kJ/mol, 18% of their mean size", "signs": "agree"}, "of_which_zero_point_kJ_mol": 2.8, "entropy_at_298_K_J_mol_K": -195.6, "parting": ["Ru–C 2.17 Å, order 0.68; summed over that group's 5 donor atoms, 2.21", "Al–Cl 2.17 Å, order 0.89"], "forming": ["Ru–Cl 2.98 Å, order 0.22", "Al–C 2.00 Å, order 0.85"], "charge_on_the_first_reactants_atoms_e": 0.41, "structure_Å": "Ru 0.00 0.00 0.00; C 0.43 -1.94 2.12; H 1.10 -2.52 2.79; H -0.55 -1.89 2.61; C 1.06 -0.60 1.91; C 2.57 -0.61 1.97; H 2.89 -0.82 3.01; H 3.00 0.35 1.66; H 2.97 -1.41 1.33; C 0.43 0.66 2.03; H 1.10 1.52 2.15; C -0.93 1.01 1.70; C -1.83 0.08 1.16; H -2.77 0.46 0.75; H -1.86 -0.97 1.46; C -1.29 2.48 1.74; H -1.69 2.72 2.74; H -2.08 2.71 1.01; H -0.43 3.13 1.55; C 2.72 3.39 -1.45; H 3.38 2.77 -2.08; H 3.34 4.19 -1.00; H 1.98 3.87 -2.11; C 2.04 2.55 -0.37; H 1.41 3.19 0.26; H 2.80 2.11 0.29; C 1.21 1.46 -0.97; C 1.68 0.17 -1.41; H 2.67 -0.25 -1.24; C 0.61 -0.48 -2.08; H 0.64 -1.50 -2.44; C -0.54 0.38 -2.09; H -1.51 0.14 -2.53; C -0.17 1.58 -1.40; H -0.80 2.45 -1.24; Al 0.33 -3.26 0.62; Cl -1.29 -2.61 -0.66; Cl -0.09 -5.16 1.46; Cl 2.15 -3.27 -0.54"}, {"no_barrier": "On the potential the free products can fall together into an intermediate with both the old and the new bonds with no barrier. ωB97X-D3(BJ) single points at 17 places on that approach, from +8 to -199 kJ/mol over those molecules in their lowest spins, show none over 4 kJ/mol, though one between two of them wouldn't show, and that functional and basis tend to bind more than ωB97M-V does."}], "lowest_complexes_found": [{"what": "the reactants' complex", "enthalpy_over_the_free_reactants_at_298_K_kJ_mol": {"ωB97M-V": -134.0, "PW6B95-D3(BJ)": -141.0, "PBE0-D3(BJ)": -135.1, "r²SCAN-D4": -121.4, "range": "19.6 kJ/mol, 15% of their mean size", "signs": "agree"}, "entropy_at_298_K_J_mol_K": -191.4, "parting": ["Ru–C 2.15 Å, order 0.51; summed over that group's 5 donor atoms, 2.91", "Al–Cl 2.16 Å, order 1.03"], "forming": ["Ru–Cl 3.79 Å, order 0.03", "Al–C 2.64 Å, order 0.14; summed over that group's 5 donor atoms, 0.28"], "other_bonds_between_the_two": ["Ru–Al 2.60 Å, order 0.35"], "charge_on_the_first_reactants_atoms_e": 0.51}, {"what": "an intermediate with both the old and the new bonds", "enthalpy_over_the_free_reactants_at_298_K_kJ_mol": {"ωB97M-V": -61.4, "PW6B95-D3(BJ)": -62.3, "PBE0-D3(BJ)": -64.6, "r²SCAN-D4": -62.8, "range": "3.2 kJ/mol, 5% of their mean size", "signs": "agree"}, "entropy_at_298_K_J_mol_K": -179.9, "parting": ["Ru–C 2.15 Å, order 0.50; summed over that group's 5 donor atoms, 2.02", "Al–Cl 2.23 Å, order 0.74"], "forming": ["Ru–Cl 2.45 Å, order 0.50", "Al–C 1.97 Å, order 0.91; summed over that group's 5 donor atoms, 0.95"], "charge_on_the_first_reactants_atoms_e": 0.3}]}], "rates": {"°C": [100, 200, 300, 400], "log10_rate_constant_cm3_per_molecule_and_s": {"ωB97M-V": [-30.8, -25.9, -22.7, -20.4], "PW6B95-D3(BJ)": [-29.3, -24.7, -21.7, -19.6], "PBE0-D3(BJ)": [-29.6, -24.9, -21.9, -19.8], "r²SCAN-D4": [-29.6, -25.0, -21.9, -19.8], "range": [1.5, 1.2, 1.0, 0.8]}, "ωB97M-V_log10_chance_per_collision": [-21.2, -16.3, -13.1, -10.9], "ωB97M-V_limited_at_300_°C_by": "the products' parting, so this is only a ceiling, and the need to line up can make the real rate far lower", "ωB97M-V_tunnelling_factor_at_the_highest_saddle": [1.0, 1.0, 1.0, 1.0]}, "doubts": ["Some of these results are doubtful; see the notes after them."], "notes_on_the_results": {"doubts": ["Its highest saddle lies below the free reactants in electronic energy, where transition-state theory overstates the rate. No barrier was sought on the way into the complex before it.", "At 100 °C and 1 bar a complex's free energy in ωB97M-V is 62 kJ/mol under both the free reactants' and the products'. So once collisions have cooled it the pair can be held there, and the products may come far more slowly than this rate, which counts only free reactants."]}, "run_times": ["search over shapes, conformers and spins, with the learned potential OrbMol-v2 (35 atoms): 311 s on 16 vCPUs (AMD EPYC).", "ωB97X-D3(BJ) relaxations and vibrations, and single points in four functionals, in PySCF, 2 runs (18 to 35 atoms): 2,545 to 7,988 s each on 16 vCPUs (AMD EPYC, Intel Xeon).", "search over shapes, conformers and spins, with the learned potential OrbMol-v2, 3 runs (4 to 21 atoms): 13 to 146 s each on 4 vCPUs (AMD EPYC).", "ωB97X-D3(BJ) relaxations and vibrations, and single points in four functionals, in PySCF (4 atoms): 68 s on 4 vCPUs (AMD EPYC).", "ωB97X-D3(BJ) relaxations and vibrations, and single points in four functionals, in PySCF (21 atoms): 2,656 s on 8 vCPUs (AMD EPYC).", "search for a reaction's path, with the learned potential OrbMol-v2 (39 atoms): 3,140 s on 16 vCPUs (AMD EPYC).", "ωB97X-D3(BJ) saddle search and vibrations, and single points in four functionals, in PySCF (39 atoms): 8,360 s on 32 vCPUs (Intel Xeon).", "ωB97X-D3(BJ) single points along a path, in PySCF (39 atoms): 2,946 s on 32 vCPUs (Intel Xeon).", "ωB97X-D3(BJ) relaxation of a complex, its vibrations, and single points in four functionals, in PySCF, 2 runs (39 atoms): 9,774 to 10,885 s each on 32 vCPUs (AMD EPYC)."]}